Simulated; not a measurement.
{"property": "local vibrational modes of a defect", "host": "α-quartz SiO₂", "formula": "SiO2", "defect": "an interstitial B", "symbol": "B_i", "charge": "+3", "space_group_of_the_host": "P3_221", "series": ["Local modes of an interstitial atom in α-quartz SiO₂", "Local modes of B_i in α-quartz SiO₂, by charge", "Local modes of B_i(+3) across hosts"], "method": "Every value is calculated by DFT, and not measured, in the plane-wave PAW program VASP 6.6.1, and is in the meta-GGA r²SCAN unless it's under another method's name. The cell has 72 sites, on the lattice of r²SCAN in our DFT code, with one mean-value k-point, a cutoff of 500 eV and the PAW files B_GW, O_GW_new and Si. Its charge has a uniform background, and its forces no correction for that. Each run began with a rough one in PBEsol, from neutral atoms, whose mismatch in charge can set off a BRMIX warning there. The form and spin that it starts from were the lowest at this charge in HSE06, in a search of many sites, shapes and spins in our DFT code, in which this charge is stable for some Fermi levels. That leaves out states whose carrier spreads into the host's bands. Such a search misses a lower form in about 4% of cases. r²SCAN relaxed that start, and moved the light atom (B#1) by ±0.02 Å along three axes. The other force constants began as the perfect supercell's in r²SCAN, with guessed springs for new bonds. Those that a local mode needs were then calculated, by further moves along it, until at least 95% of it lay along calculated moves. That analysis is by our own code. To compare methods, the screened hybrid HSE06 and the GGAs PBEsol and RPBE were each set to relax the defect in that cell, and to move it there along the highest of those modes, up to three (only the highest of a degenerate set), allowing for a small change in their shape. All keep that one lattice. Each method's own would change its values. There is no dispersion term, spin–orbit coupling, temperature or zero-point expansion of the lattice.", "lab_check": "For modes of heavier atoms, r²SCAN passed a check against 45 measured lines in semiconductors, with none in an oxide. It found no mode for one. Its harmonic values of the rest were 2.0% off on average and 9% at worst, and its changes between defects in one host were 8% off, with the right sign in 269 of the 270 that were over 3%. HSE06 was about 2% off, and PBEsol and RPBE 3 to 4% too low. Over both H and heavier atoms, 45 isotope shifts were 4.6% off. Most of the measured lines were read in abstracts, reviews and tables, and no mode in a gap of the host's bands was among them.", "known_error": "In 95 defects in oxides, nitrides and other crystals with wide gaps, a cell of about twice this size changed local modes by 0.5% on average and 2.6% at most, but for one that relaxed otherwise. A 2×2×2 k-mesh changed those of about 120 defects by 0.2% on average and 3% at most. Harder PAW files at 950 eV changed 115 defects' modes by 0.5% on average and 7% at most. Moving every atom changed three defects' by at most 0.2%. A mode near a band's edge can count as local in one cell and not in another, and one can be missed if it's weakly localised, above all in a gap, or if it lies mostly on a displaced neighbour. Under 1,000 cm⁻¹ HSE06's values, which come from its forces, are now and then rough. ", "definitions": "A local mode here lies outside the perfect crystal's phonon bands (over 1% above their top, or in a gap and 2.5% clear of them), and has at least 30% of its kinetic energy on the light atoms and their neighbours. The defect's other atoms may have modes of their own, which are given apart, and only where they were calculated and lie over 2% above the bands. The point group is that of the atoms within about 3 Å of the defect, to 0.05 Å. Modes that it makes degenerate are given as one, at their mean, since the cell's shape and its k-points can split them, and can lower the point group too. Wavenumbers are harmonic unless they're called anharmonic, and are for each element's commonest isotope. Whether a mode shows in infrared absorption or Raman scattering isn't calculated. A light atom's force constants and own wavenumbers are with every other atom held, along its three principal axes, and aren't lines of a spectrum. Its quartiles are those of the wavenumbers among which its kinetic energy along that axis is shared once all atoms move. Inside the host's bands these are rough, since they rest mostly on the perfect crystal's force constants, and are no sharp lines. A small v is a vacancy.", "structure_in_r²SCAN": {"shape": "One B lies between the sites, with 4 O at 1.51 to 1.52 Å.", "point_group": "C2", "atoms_Å": {"B#1": "0.000 0.000 0.000", "O#2": "-1.046 0.635 -0.889", "O#3": "-1.046 -0.636 0.888", "O#4": "1.042 -0.897 -0.636", "O#5": "1.042 0.897 0.637", "Si#6": "-2.392 0.000 0.000"}, "largest_force_left_eV/Å": 0.009}, "electrons_in_r²SCAN": {"net_spin_μB": 0, "least_gap_within_one_spin_at_the_k_point_eV": 6.19, "energies_of_other_net_spins_above_it_unrelaxed_eV": {"2 μB": 6.43}}, "top_of_the_host's_phonon_bands_in_r²SCAN": "1226 cm⁻¹, from the force constants of a perfect cell of 144 sites. Those lack the long-range field of the longest longitudinal optical waves, which may lie higher, or in a gap. Without that field a gap among the optical bands can also close, and a mode in it then isn't listed.", "local_modes": [{"r²SCAN_wavenumber_cm⁻¹": 988, "degeneracy": 1, "lies": "in the gap between the host's phonon bands, from 861 to 1062 cm⁻¹", "shares_of_its_kinetic_energy": {"O#2": 0.34, "O#3": 0.34, "B#1": 0.17}, "moves_for_a_longest_of_1": {"B#1": "-0.86 0.00 0.00", "O#2": "0.25 0.67 -0.69", "O#3": "0.25 -0.67 0.69", "O#4": "0.17 -0.02 0.00", "O#5": "0.17 0.02 0.00", "Si#6": "-0.12 0.00 0.00"}, "changes_of_bonds_with_those_moves": {"B#1–O#4": 0.73, "B#1–O#5": 0.72}, "isotopes_in_r²SCAN": [{"change": "¹⁰B in place of ¹¹B at B#1", "wavenumber_cm⁻¹": 1002, "shift_cm⁻¹": 14.0}], "by_method_cm⁻¹": {"r²SCAN": 988, "HSE06": 1003, "PBEsol": 965, "RPBE": 947}, "methods'_range_as_%_of_their_mean": 5.8}, {"r²SCAN_wavenumber_cm⁻¹": 962, "degeneracy": 1, "lies": "in the gap between the host's phonon bands, from 861 to 1062 cm⁻¹", "shares_of_its_kinetic_energy": {"O#4": 0.27, "O#5": 0.27, "B#1": 0.21, "O#2": 0.06, "O#3": 0.06}, "moves_for_a_longest_of_1": {"B#1": "1.00 0.00 0.00", "O#2": "-0.18 0.27 -0.31", "O#3": "-0.18 -0.27 0.30", "O#4": "-0.11 -0.73 -0.58", "O#5": "-0.11 0.73 0.58", "Si#6": "-0.08 0.00 0.00"}, "changes_of_bonds_with_those_moves": {"B#1–O#3": 1.11, "B#1–O#2": 1.11}, "direction_of_B#1's_move": "90° from the c axis", "isotopes_in_r²SCAN": [{"change": "¹⁰B in place of ¹¹B at B#1", "wavenumber_cm⁻¹": 971, "shift_cm⁻¹": 8.4}], "by_method_cm⁻¹": {"r²SCAN": 962, "HSE06": 981, "PBEsol": 945, "RPBE": 921}, "methods'_range_as_%_of_their_mean": 6.3}, {"r²SCAN_wavenumber_cm⁻¹": 923, "degeneracy": 1, "lies": "in the gap between the host's phonon bands, from 861 to 1062 cm⁻¹", "shares_of_its_kinetic_energy": {"B#1": 0.33, "O#4": 0.18, "O#5": 0.17, "O#2": 0.06, "O#3": 0.06, "Si#6": 0.04}, "moves_for_a_longest_of_1": {"B#1": "-1.00 0.01 0.00", "O#2": "-0.03 -0.23 0.27", "O#3": "-0.03 0.23 -0.27", "O#4": "0.04 -0.48 -0.37", "O#5": "0.04 0.48 0.37", "Si#6": "0.22 0.00 0.00"}, "changes_of_bonds_with_those_moves": {"B#1–O#3": -0.93, "B#1–O#2": -0.93, "B#1–O#4": 1.16, "B#1–O#5": 1.15}, "direction_of_B#1's_move": "90° from the c axis", "isotopes_in_r²SCAN": [{"change": "¹⁰B in place of ¹¹B at B#1", "wavenumber_cm⁻¹": 933, "shift_cm⁻¹": 9.7}], "by_method_cm⁻¹": {"r²SCAN": 923, "HSE06": 948, "PBEsol": 916, "RPBE": 888}, "methods'_range_as_%_of_their_mean": 6.5}, {"r²SCAN_wavenumber_cm⁻¹": 893, "degeneracy": 1, "lies": "in the gap between the host's phonon bands, from 861 to 1062 cm⁻¹, but so near them that the longest longitudinal optical waves, which the cell lacks, may reach it", "shares_of_its_kinetic_energy": {"B#1": 0.41, "O#3": 0.13, "O#2": 0.13, "Si#6": 0.07, "O#4": 0.03, "O#5": 0.03}, "moves_for_a_longest_of_1": {"B#1": "0.01 0.90 -0.44", "O#2": "-0.15 -0.35 0.29", "O#3": "0.15 -0.35 0.29", "O#4": "-0.04 -0.21 0.00", "O#5": "0.04 -0.21 0.00", "Si#6": "0.00 0.18 -0.19"}, "changes_of_bonds_with_those_moves": {"B#1–O#3": 0.86, "B#1–O#2": -0.84, "B#1–O#4": 0.43, "B#1–O#5": -0.44}, "direction_of_B#1's_move": "64° from the c axis", "isotopes_in_r²SCAN": [{"change": "¹⁰B in place of ¹¹B at B#1", "wavenumber_cm⁻¹": 912, "shift_cm⁻¹": 18.7}]}], "light_atoms_in_r²SCAN": [{"atom": "B#1", "neighbours_Å": {"O#3": 1.512, "O#2": 1.512, "O#4": 1.515, "O#5": 1.516}, "principal_axes": [{"axis": "-1.00 0.00 0.00", "force_constant_eV/Å²": 34.3, "own_wavenumber_cm⁻¹": 920, "quartiles_cm⁻¹": [920, 960, 990]}, {"axis": "0.00 -0.95 0.30", "force_constant_eV/Å²": 21.6, "own_wavenumber_cm⁻¹": 730, "quartiles_cm⁻¹": [520, 660, 890]}, {"axis": "0.00 0.30 0.95", "force_constant_eV/Å²": 20.3, "own_wavenumber_cm⁻¹": 708, "quartiles_cm⁻¹": [450, 660, 870]}]}], "bonds_by_method_Å": {"mean from B#1 to O#3, O#2, O#4 and O#5": {"r²SCAN": 1.514, "HSE06": 1.506, "PBEsol": 1.513, "RPBE": 1.526}}, "host_crystal": {"primitive_cell_Å": ["4.9192 0.0000 0.0000", "-2.4596 4.2602 0.0000", "0.0000 0.0000 5.4160"], "supercell_matrices": {"72 sites": [[-1, -2, -1], [1, 2, -1], [2, 0, -1]]}}, "run_times": ["r²SCAN relaxation, force constants and local modes, in VASP, in the small cell (73 atoms): 3,424 s on 16 vCPUs (AMD EPYC).", "HSE06 relaxation and displacements, in VASP, in the small cell (73 atoms): 5,518 s on 16 vCPUs (AMD EPYC).", "PBEsol relaxation and displacements, in VASP, in the small cell (73 atoms): 560 s on 16 vCPUs (AMD EPYC).", "RPBE relaxation and displacements, in VASP, in the small cell (73 atoms): 575 s on 16 vCPUs (AMD EPYC).", "r²SCAN single point at another spin, in VASP, in the small cell (73 atoms): 131 s on 16 vCPUs (AMD EPYC)."]}